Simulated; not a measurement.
{"property": "local vibrational modes of a defect", "host": "silicon", "formula": "Si", "defect": "As on a site of Si paired with an interstitial F", "symbol": "As_Si–F_i", "charge": "0", "space_group_of_the_host": "Fd-3m", "series": ["Local modes of an interstitial F paired with another defect, in silicon", "Local modes of As_Si–F_i in silicon, by charge", "Local modes of As_Si–F_i(0) across hosts"], "method": "Every value is calculated by DFT, and not measured, in the plane-wave PAW program VASP 6.6.1, and is in the meta-GGA r²SCAN unless it's under another method's name. The cell has 216 sites, on the lattice of r²SCAN in our DFT code, with one mean-value k-point, a cutoff of 500 eV and the PAW files As_GW, F_GW_new and Si. Each run began with a rough one in PBEsol. The form and spin that it starts from were the lowest at this charge in HSE06, in a search of many sites, shapes and spins in our DFT code, on an earlier build, in which this charge is stable for some Fermi levels. That leaves out states whose carrier spreads into the host's bands. Such a search misses a lower form in about 4% of cases. r²SCAN relaxed that start, and moved the light atom (F#1) by ±0.02 Å along three axes. The other force constants began as the perfect supercell's in r²SCAN, with guessed springs for new bonds. Those that a local mode needs were then calculated, by further moves along it, until at least 95% of it lay along calculated moves. That analysis is by our own code. To compare methods, r²SCAN, the screened hybrid HSE06 and the GGAs PBEsol and RPBE were each set to relax the defect in a cell of 64 sites with one k-point, and to move one light atom there along its stiffest axis. All keep that one lattice. Each method's own would change its values. There is no dispersion term, spin–orbit coupling, temperature or zero-point expansion of the lattice.", "lab_check": "For modes of heavier atoms, r²SCAN passed a check against 45 measured lines in semiconductors, with none in an oxide. It found no mode for one. Its harmonic values of the rest were 2.0% off on average and 9% at worst, and its changes between defects in one host were 8% off, with the right sign in 269 of the 270 that were over 3%. HSE06 was about 2% off, and PBEsol and RPBE 3 to 4% too low. Over both H and heavier atoms, 45 isotope shifts were 4.6% off. Most of the measured lines were read in abstracts, reviews and tables, and no mode in a gap of the host's bands was among them.", "known_error": "In four defects in silicon, a 2×2×2 k-mesh changed the local modes in this cell by at most 1.3%. But it changed the two of H beside Pt by 6% and 25%, and H beside Ag didn't converge on it, so a defect with a deep level and a soft bond can be much further off. Harder PAW files at 950 eV changed 115 defects' modes by 0.5% on average and 7% at most. Moving every atom changed three defects' by at most 0.2%. A mode near a band's edge can count as local in one cell and not in another, and one can be missed if it's weakly localised, above all in a gap, or if it lies mostly on a displaced neighbour. Under 1,000 cm⁻¹ HSE06's values, which come from its forces, are now and then rough. ", "definitions": "A local mode here lies outside the perfect crystal's phonon bands (over 1% above their top, or in a gap and 2.5% clear of them), and has at least 30% of its kinetic energy on the light atoms and their neighbours. The defect's other atoms may have modes of their own, which are given apart, and only where they were calculated and lie over 2% above the bands. The point group is that of the atoms within about 3 Å of the defect, to 0.05 Å. Modes that it makes degenerate are given as one, at their mean, since the cell's shape and its k-points can split them, and can lower the point group too. Wavenumbers are harmonic unless they're called anharmonic, and are for each element's commonest isotope. Whether a mode shows in infrared absorption or Raman scattering isn't calculated. A light atom's force constants and own wavenumbers are with every other atom held, along its three principal axes, and aren't lines of a spectrum. Its quartiles are those of the wavenumbers among which its kinetic energy along that axis is shared once all atoms move. Inside the host's bands these are rough, since they rest mostly on the perfect crystal's force constants, and are no sharp lines. A small v is a vacancy.", "structure_in_r²SCAN": {"shape": "One F lies between the sites, with 1 Si at 1.77 Å. One As lies on a 4-fold site of Si, with 4 Si at 2.41 to 2.64 Å. Those two atoms are 4.41 Å apart.", "point_group": "C3v", "atoms_Å": {"F#1": "0.000 0.000 0.000", "Si#2": "1.020 1.022 -1.018", "As#3": "2.544 2.547 -2.542"}, "largest_force_left_eV/Å": 0.008}, "electrons_in_r²SCAN": {"net_spin_μB": 0, "least_gap_within_one_spin_at_the_k_point_eV": 1.11, "energies_of_other_net_spins_above_it_unrelaxed_with_64_sites_eV": {"2 μB": 1.34}}, "top_of_the_host's_phonon_bands_in_r²SCAN": "519 cm⁻¹, from the force constants of a perfect cell of 216 sites.", "local_modes": "In r²SCAN none was found about F#1, whose motion is shared among the host's own modes, or only weakly localised.", "light_atoms_in_r²SCAN": [{"atom": "F#1", "neighbours_Å": {"Si#2": 1.767}, "principal_axes": [{"axis": "-0.58 -0.58 0.58", "force_constant_eV/Å²": 12.0, "own_wavenumber_cm⁻¹": 414, "quartiles_cm⁻¹": [250, 460, 480]}, {"axis": "-0.61 -0.17 -0.77", "force_constant_eV/Å²": 4.61, "own_wavenumber_cm⁻¹": 257, "quartiles_cm⁻¹": [220, 270, 270]}, {"axis": "-0.54 0.80 0.25", "force_constant_eV/Å²": 4.54, "own_wavenumber_cm⁻¹": 255, "quartiles_cm⁻¹": [220, 270, 270]}]}], "own_wavenumber_of_F#1_along_its_stiffest_axis": {"by_method_with_64_sites_cm⁻¹": {"r²SCAN": 413, "HSE06": 416, "PBEsol": 378, "RPBE": 363, "r²SCAN on a shifted 2×2×2 k-mesh": 406}, "methods'_range_as_%_of_their_mean": 13.3}, "bonds_by_method_with_64_sites_Å": {"F#1–Si#2": {"r²SCAN": 1.766, "HSE06": 1.764, "PBEsol": 1.798, "RPBE": 1.818, "r²SCAN on a shifted 2×2×2 k-mesh": 1.774}}, "host_crystal": {"primitive_cell_Å": ["0.0000 2.7221 -2.7221", "-2.7221 -2.7221 0.0000", "0.0000 2.7221 2.7221"], "supercell_matrices": {"216 sites": [[-3, -6, -3], [-3, 0, 3], [-3, 0, -3]], "64 sites": [[-2, -4, -2], [-2, 0, 2], [-2, 0, -2]]}}, "run_times": ["r²SCAN relaxation, force constants and local modes, in VASP, in the main cell (217 atoms): 2,733 s on 32 vCPUs (Intel Xeon).", "r²SCAN relaxation and displacements, in VASP, in the small cell (65 atoms): 223 s on 16 vCPUs (AMD EPYC).", "HSE06 relaxation and displacements, in VASP, in the small cell (65 atoms): 596 s on 16 vCPUs (Intel Xeon).", "PBEsol relaxation and displacements, in VASP, in the small cell (65 atoms): 120 s on 16 vCPUs (AMD EPYC).", "RPBE relaxation and displacements, in VASP, in the small cell (65 atoms): 121 s on 16 vCPUs (AMD EPYC).", "r²SCAN relaxation and displacements, in VASP, in the small cell, on a 2×2×2 k-mesh (65 atoms): 1,271 s on 16 vCPUs (AMD EPYC).", "r²SCAN single point at another spin, in VASP, in the small cell (65 atoms): 55 s on 16 vCPUs (AMD EPYC)."]}